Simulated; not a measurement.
{"property": "how strain changes a point defect's energies", "host": "zinc-blende InP", "formula": "InP", "defect": "Mg on a site of In paired with P on a site of In", "symbol": "Mg_In–P_In", "method": "Plane-wave PAW DFT, in a supercell of 256 sites with one k-point away from Γ, Gaussian smearing of 0.01 eV and no symmetry, at 0 K and without vibrations, dispersion or spin–orbit coupling. Each charge starts from its own lowest site, structure and spin, which a search of many sites, rebonded shapes and random moves had found in r²SCAN and HSE06, without strain and with an older build. Other low shapes or spins were tried again here, and any that came lower was taken. HSE06 relaxed the atoms to 0.005 eV/Å without strain, and to 0.01 at each strain of the series. DD-r²SCAN and r²SCAN each moved the atoms again, without strain. Each method has its own lattice and elastic constants, and its cutoff's middle is 390 eV in HSE06, 450 eV in DD-r²SCAN and 450 eV in r²SCAN. DD-r²SCAN is a dielectric-dependent global hybrid on r²SCAN, whose 10.3% of exact exchange is the inverse of r²SCAN's optical permittivity. Each relaxed cell was searched for lower electronic states, with an open shell's net spin held. A strained one starts from the unstrained structure and magnetic order, so another form may come lower under strain. Dipoles come from the stress less the perfect supercell's, averaged over the defect's own symmetry. Charged formation energies have Kumagai and Oba's correction, with r²SCAN's static permittivity and its slope in the strain. Their dipoles take the band edge's own slope, in place of the program's estimated offset.", "known_error": "Against measurements, and as a share of their mean size, HSE06 missed the volumes of 12 dopants in Si, Ge, GaAs and diamond by 20% on average, the pressure shifts of 16 levels in Si, Ge, GaAs and InP by 19%, and the traceless dipoles of 6 defects in Si and diamond by 26%, with every clear sign right. Most of those levels' shifts are largely the band's own. No other host was checked, and so no oxide or nitride.", "definitions": "Strain and stress are positive in tension. The conventional cell's a lies along x and its b in the plane of x and y, and tensors are listed as xx, yy, zz, yz, xz and xy. The elastic dipole is minus the formation energy's slope in the strain, with the atoms' chemical potentials fixed. The relaxation volume is that energy's slope in the pressure, where 1 Å³ is 6.24 meV/GPa. It's the crystal's change of volume at a fixed number of sites. An atom's listed neighbours are only its nearest, and may leave out bonds that are over about a tenth longer. A charged defect's values depend on where its electrons go, and have the Fermi level tied to the valence band's top unless they name the conduction band. Where a strain splits either edge, dipoles and slopes take its mean, while the series takes the highest valence state and the lowest conduction one. Under biaxial strain the crystal is a film on the named plane with a free face, and under uniaxial stress a bar along the named direction with free sides, both by linear elasticity. Slopes are for the printed orientation under each equivalent plane or direction. The series takes at each sign the one that lowers the energy most, as if the defect could turn. Each charge is oriented and turned by itself, so the difference of two charges' printed slopes needn't be a level's.", "notes": [], "host_crystal": {"space_group": "F-43m", "a_b_c_Å": {"HSE06": [5.902, 5.902, 5.902], "DD-r²SCAN": [5.892, 5.892, 5.892], "r²SCAN": [5.907, 5.907, 5.907]}, "volume_per_atom_Å3": {"HSE06": 25.7, "DD-r²SCAN": 25.57, "r²SCAN": 25.76}, "bulk_modulus_GPa": {"HSE06": 69, "DD-r²SCAN": 71, "r²SCAN": 68}, "elastic_constants_in_HSE06_GPa": {"C11": 100, "C12": 54, "C44": 47}, "band_gap_eV": {"HSE06": 1.36, "DD-r²SCAN": 1.53, "r²SCAN": 1.03}, "gap_under_pressure_meV_per_GPa": {"HSE06": 88.5, "DD-r²SCAN": 87.7, "r²SCAN": 85.5}, "dipole_to_add_per_unit_charge_for_the_conduction_band_in_HSE06_eV": [6.1, 6.1, 6.1, 0.0, 0.0, 0.0]}, "states": [{"charge": 1, "net_spin_μB": 0, "structure_in_HSE06": {"point_group_within_0.04_Å": "m", "in_words": "One Mg has 4 P at 2.50 to 2.65 Å, and lies on a site of In, which in the perfect crystal has 4 neighbours at a mean 2.56 Å. One P has 4 P at 2.22 to 2.26 Å, and lies on a site of In, which in the perfect crystal has 4 neighbours at a mean 2.56 Å. The host's other largest moves are P by 0.33 Å, P by 0.31 Å and P by 0.31 Å.", "nearest_atoms_Å": ["Mg 0.03 1.46 1.46", "P -0.03 -1.46 -1.46", "P -1.28 -0.17 -0.17", "P 1.29 -2.75 -0.15", "P -1.32 -2.78 -2.78", "P 1.29 -0.15 -2.75", "P 1.43 2.98 0.05", "P 1.43 0.05 2.98", "P -1.46 2.91 2.91"]}, "Bader_charges_and_volumes_in_HSE06": "Mg +1.60 e and 7.1 Å³; P +0.02 e and 18.7 Å³; the perfect host's In +0.99 e and 21.4 Å³; the perfect host's P -0.99 e and 30.0 Å³", "elastic_dipole_eV": {"HSE06": [-8.3, -7.5, -7.5, 0.4, 0.0, 0.0], "DD-r²SCAN": [-8.4, -7.6, -7.6, 0.4, 0.0, 0.0], "r²SCAN": [-8.1, -7.3, -7.3, 0.4, 0.0, 0.0]}, "relaxation_volume_Å3": {"HSE06": -18.0, "DD-r²SCAN": -17.7, "r²SCAN": -17.8}, "relaxation_volume_with_the_Fermi_level_at_the_conduction_band_Å3": {"HSE06": -3.8, "DD-r²SCAN": -3.6, "r²SCAN": -4.1}, "slopes_of_the_formation_energy": {"meV_per_%_of_biaxial_strain": {"(0 0 1), (0 1 0)": {"HSE06": 78, "DD-r²SCAN": 77, "r²SCAN": 74}, "(1 0 0)": {"HSE06": 61, "DD-r²SCAN": 60, "r²SCAN": 59}}, "meV_per_%_of_strain_under_uniaxial_stress": {"[1 1 0], [1 -1 0], [1 0 -1], [1 0 1]": {"HSE06": 39, "DD-r²SCAN": 38, "r²SCAN": 37}, "[0 1 1]": {"HSE06": 26, "DD-r²SCAN": 26, "r²SCAN": 26}, "[0 1 -1]": {"HSE06": 35, "DD-r²SCAN": 34, "r²SCAN": 33}}}}, {"charge": 0, "net_spin_μB": 1, "structure_in_HSE06": {"point_group_within_0.04_Å": "1", "in_words": "One Mg has 4 P at 2.51 to 2.64 Å, and lies on a site of In, which in the perfect crystal has 4 neighbours at a mean 2.56 Å. One P has 3 P at 2.23 to 2.27 Å and 1 P at 2.66 Å, and lies on a site of In, which in the perfect crystal has 4 neighbours at a mean 2.56 Å. The host's other largest moves are P by 0.31 Å. The largest moments, in μB, are 0.34 on P and 0.18 on P.", "nearest_atoms_Å": ["P -1.49 0.06 1.42", "Mg 1.49 -0.06 -1.42", "P -0.17 1.31 0.11", "P -2.81 1.36 2.73", "P -2.77 -1.27 0.10", "P 0.09 -1.46 -2.97", "P 3.01 -1.49 -0.02", "P 2.95 1.41 -2.89", "P 0.07 -1.49 2.91"]}, "Bader_charges_and_volumes_in_HSE06": "Mg +1.60 e and 7.1 Å³; P +0.08 e and 20.2 Å³", "elastic_dipole_eV": {"HSE06": [-5.7, -6.5, -6.0, -2.7, 2.4, -3.2], "DD-r²SCAN": [-5.6, -6.5, -6.0, -2.7, 2.4, -3.2], "r²SCAN": [-5.6, -6.4, -5.9, -2.4, 2.2, -2.9]}, "relaxation_volume_Å3": {"HSE06": -14.1, "DD-r²SCAN": -13.6, "r²SCAN": -14.0}, "slopes_of_the_formation_energy": {"meV_per_%_of_biaxial_strain": {"(0 0 1)": {"HSE06": 58, "DD-r²SCAN": 56, "r²SCAN": 55}, "(0 1 0)": {"HSE06": 47, "DD-r²SCAN": 46, "r²SCAN": 46}, "(1 0 0)": {"HSE06": 65, "DD-r²SCAN": 63, "r²SCAN": 62}}, "meV_per_%_of_strain_under_uniaxial_stress": {"[1 1 0]": {"HSE06": 61, "DD-r²SCAN": 60, "r²SCAN": 57}, "[1 -1 0]": {"HSE06": -4, "DD-r²SCAN": -5, "r²SCAN": -2}, "[1 0 -1]": {"HSE06": 47, "DD-r²SCAN": 47, "r²SCAN": 45}, "[0 1 1]": {"HSE06": 59, "DD-r²SCAN": 59, "r²SCAN": 54}, "[0 1 -1]": {"HSE06": 5, "DD-r²SCAN": 4, "r²SCAN": 7}, "[1 0 1]": {"HSE06": -1, "DD-r²SCAN": -2, "r²SCAN": 1}}}}, {"charge": -1, "net_spin_μB": 0, "structure_in_HSE06": {"point_group_within_0.04_Å": "1", "in_words": "One Mg has 4 P at 2.51 to 2.62 Å, and lies on a site of In, which in the perfect crystal has 4 neighbours at a mean 2.56 Å. One P lies between the sites, with 3 P at 2.22 to 2.26 Å. A site of In, which in the perfect crystal has 4 neighbours at a mean 2.56 Å, is empty, with 4 P at 2.31 to 2.40 Å from its middle.", "nearest_atoms_Å": ["P -1.48 0.54 0.46", "Mg 2.18 -0.30 -1.67", "P 0.57 1.12 -0.16", "P -2.12 1.17 2.52", "P -2.09 -1.54 -0.18", "P 0.64 -1.59 2.54", "P 0.79 -1.69 -3.22", "P 3.69 -1.73 -0.25", "P 3.65 1.20 -3.15"]}, "Bader_charges_and_volumes_in_HSE06": "Mg +1.60 e and 7.1 Å³; P -0.04 e and 20.0 Å³", "elastic_dipole_eV": {"HSE06": [-6.3, -6.6, -6.3, -3.1, 3.1, -3.3], "DD-r²SCAN": [-6.3, -6.6, -6.3, -3.2, 3.1, -3.4], "r²SCAN": [-6.3, -6.5, -6.2, -3.1, 3.1, -3.2]}, "relaxation_volume_Å3": {"HSE06": -14.8, "DD-r²SCAN": -14.4, "r²SCAN": -14.8}, "relaxation_volume_with_the_Fermi_level_at_the_conduction_band_Å3": {"HSE06": -29.0, "DD-r²SCAN": -28.5, "r²SCAN": -28.5}, "slopes_of_the_formation_energy": {"meV_per_%_of_biaxial_strain": {"(0 0 1), (1 0 0)": {"HSE06": 62, "DD-r²SCAN": 60, "r²SCAN": 59}, "(0 1 0)": {"HSE06": 55, "DD-r²SCAN": 54, "r²SCAN": 54}}, "meV_per_%_of_strain_under_uniaxial_stress": {"[1 1 0]": {"HSE06": 65, "DD-r²SCAN": 64, "r²SCAN": 62}, "[1 -1 0], [1 0 1]": {"HSE06": -3, "DD-r²SCAN": -4, "r²SCAN": -3}, "[1 0 -1]": {"HSE06": 58, "DD-r²SCAN": 58, "r²SCAN": 57}, "[0 1 1]": {"HSE06": 62, "DD-r²SCAN": 62, "r²SCAN": 60}, "[0 1 -1]": {"HSE06": -1, "DD-r²SCAN": -2, "r²SCAN": -2}}}}], "levels": [{"transition": "(+1/0)", "above_the_valence_band_eV": {"HSE06": 1.22, "DD-r²SCAN": 1.19, "r²SCAN": 0.91}, "growth_of_its_distance_from_the_valence_band_meV_per_GPa": {"HSE06": 24, "DD-r²SCAN": 25, "r²SCAN": 24}, "growth_of_its_distance_from_the_conduction_band_meV_per_GPa": {"HSE06": 64, "DD-r²SCAN": 62, "r²SCAN": 62}}, {"transition": "(0/-1)", "notes": ["In r²SCAN it lies outside the gap."], "above_the_valence_band_eV": {"HSE06": 1.29, "DD-r²SCAN": 1.31, "r²SCAN": 1.05}, "growth_of_its_distance_from_the_valence_band_meV_per_GPa": {"HSE06": -5, "DD-r²SCAN": -5, "r²SCAN": -5}, "growth_of_its_distance_from_the_conduction_band_meV_per_GPa": {"HSE06": 93, "DD-r²SCAN": 93, "r²SCAN": 91}}], "agreement_of_the_methods": "Each of the defect's volumes and slopes has 3 methods. Of the 25 that aren't close to zero, they agree on every sign, and their range is a median 4% of the largest size. They agree on the order of the charges' volumes.", "series_in_HSE06": {"hydrostatic_pressure": {"volume_change_%": [-1.5, 0.0, 1.5], "pressure_GPa": [1.08, 0.0, -1.0], "band_gap_eV": [1.456, 1.364, 1.272], "charge_+1": {"change_in_formation_energy_meV": [-121, 0, 112], "the_same_at_the_conduction_band_meV": [-29, 0, 20], "mean_distance_from_Mg_to_its_4_nearest_P_Å": [2.531, 2.548, 2.564], "mean_distance_from_P_to_its_4_nearest_P_Å": [2.239, 2.249, 2.259]}, "charge_0": {"change_in_formation_energy_meV": [-96, 0, 87], "mean_distance_from_Mg_to_its_4_nearest_P_Å": [2.535, 2.552, 2.57], "mean_distance_from_P_to_its_3_nearest_P_Å": [2.249, 2.259, 2.268]}, "charge_-1": {"change_in_formation_energy_meV": [-104, 0, 90], "mean_distance_from_Mg_to_its_4_nearest_P_Å": [2.533, 2.55, 2.568], "mean_distance_from_P_to_its_3_nearest_P_Å": [2.235, 2.245, 2.254]}, "(+1/0)_above_the_valence_band_eV": [1.245, 1.22, 1.195], "(0/-1)_above_the_valence_band_eV": [1.286, 1.293, 1.296], "notes": ["At +1.5%, (0/-1) lies in the conduction band, so the charge -1 isn't stable in the gap there, though the supercell holds it."]}, "biaxial_strain_on_(0 0 1)_unless_another_is_named": {"strain_%": [-2.0, -1.0, 0.0, 1.0, 2.0], "stress_GPa": [-2.05, -0.99, 0.0, 0.94, 1.82], "volume_change_per_unit_strain": 0.93, "band_gap_eV": [1.398, 1.384, 1.364, 1.24, 1.119], "rise_of_the_valence_top_beyond_its_mean_slope_meV": [75, 36, 0, 66, 127], "what_spin–orbit_coupling_would_add_to_that_rise_meV": [-3, -2, 0, -21, -28], "charge_+1": {"plane": ["(0 0 1)", "(0 0 1)", null, "(1 0 0)", "(1 0 0)"], "change_in_formation_energy_meV": [-98, -46, 0, 123, 233], "the_same_at_the_conduction_band_meV": [-65, -27, 0, -1, -12], "mean_distance_from_Mg_to_its_4_nearest_P_Å": [2.53, 2.539, 2.548, 2.561, 2.574], "mean_distance_from_P_to_its_4_nearest_P_Å": [2.236, 2.242, 2.249, 2.255, 2.261]}, "charge_0": {"plane": ["(1 0 0)", "(1 0 0)", null, "(0 1 0)", "(0 1 0)"], "change_in_formation_energy_meV": [-161, -72, 0, 41, 69], "mean_distance_from_Mg_to_its_4_nearest_P_Å": [2.535, 2.543, 2.552, 2.565, 2.578], "mean_distance_from_P_to_its_3_nearest_P_Å": [2.248, 2.254, 2.259, 2.265, 2.27]}, "charge_-1": {"plane": ["(0 0 1)", "(0 0 1)", null, "(0 1 0)", "(0 1 0)"], "change_in_formation_energy_meV": [-225, -104, 0, -16, -39], "mean_distance_from_Mg_to_its_4_nearest_P_Å": [2.528, 2.539, 2.55, 2.562, 2.575], "mean_distance_from_P_to_its_3_nearest_P_Å": [2.233, 2.239, 2.245, 2.25, 2.254]}, "(+1/0)_above_the_valence_band_eV": [1.158, 1.194, 1.22, 1.138, 1.056], "(0/-1)_above_the_valence_band_eV": [1.229, 1.261, 1.293, 1.236, 1.186], "notes": ["At +2%, (0/-1) lies in the conduction band, so the charge -1 isn't stable in the gap there, though the supercell holds it."]}, "uniaxial_stress_along_[1 1 0]_unless_another_is_named": {"strain_%": [-1.0, 0.0, 1.0], "stress_GPa": [-0.97, 0.0, 0.94], "volume_change_per_unit_strain": 0.46, "band_gap_eV": [1.339, 1.364, 1.302], "rise_of_the_valence_top_beyond_its_mean_slope_meV": [51, 0, 32], "what_spin–orbit_coupling_would_add_to_that_rise_meV": [-18, 0, -8], "charge_+1": {"direction": ["[1 1 0]", null, "[0 1 1]"], "change_in_formation_energy_meV": [11, 0, 56], "the_same_at_the_conduction_band_meV": [-14, 0, -6], "mean_distance_from_Mg_to_its_4_nearest_P_Å": [2.543, 2.548, 2.555], "mean_distance_from_P_to_its_4_nearest_P_Å": [2.246, 2.249, 2.252]}, "charge_0": {"direction": ["[1 1 0]", null, "[1 -1 0]"], "change_in_formation_energy_meV": [-63, 0, -9], "mean_distance_from_Mg_to_its_4_nearest_P_Å": [2.548, 2.552, 2.559], "mean_distance_from_P_to_its_3_nearest_P_Å": [2.253, 2.259, 2.259]}, "charge_-1": {"direction": ["[1 1 0]", null, "[1 0 1]"], "change_in_formation_energy_meV": [-118, 0, -40], "mean_distance_from_Mg_to_its_4_nearest_P_Å": [2.546, 2.55, 2.556], "mean_distance_from_P_to_its_3_nearest_P_Å": [2.24, 2.245, 2.245]}, "(+1/0)_above_the_valence_band_eV": [1.147, 1.22, 1.155], "(0/-1)_above_the_valence_band_eV": [1.238, 1.293, 1.263]}}, "run_times": ["HSE06 relaxation and search for lower states of the perfect supercell, in the DFT code (256 atoms): 72 s on one H200.", "HSE06 relaxation and search for lower states, in the DFT code, 3 runs (256 atoms): 78 to 100 s each on one H100.", "HSE06 relaxations and searches for lower states under strain of the perfect supercell, in the DFT code, 7 runs (256 atoms): 112 to 225 s each on one H200.", "HSE06 relaxations and searches for lower states under strain, in the DFT code, 3 runs (256 atoms): 536 to 575 s each on one H100.", "r²SCAN relaxation and search for lower states of the perfect supercell, in the DFT code (256 atoms): 167 s on 32 vCPUs (AMD EPYC).", "r²SCAN relaxation, in the DFT code, 2 runs (256 atoms): 268 to 736 s each on 32 vCPUs (AMD EPYC 9755, Intel Xeon 6975P-C).", "HSE06 relaxations and searches for lower states under strain of the perfect supercell, in the DFT code (256 atoms): 220 s on one H100.", "DD-r²SCAN relaxation and search for lower states of the perfect supercell, in the DFT code (256 atoms): 83 s on one H200.", "DD-r²SCAN relaxation and search for lower states, in the DFT code, 3 runs (256 atoms): 103 to 111 s each on one H100.", "r²SCAN relaxation and search for lower states, in the DFT code, 3 runs (256 atoms): 314 to 721 s each on 32 vCPUs (AMD EPYC 9755, Intel Xeon 6975P-C)."]}